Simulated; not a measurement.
{"formula": "K3GeF7", "space_group": "P4/mbm", "property": "effective masses", "method": {"name": "r²SCAN without spin–orbit coupling or phonons, as the bare bands' conductivity masses, averaged over each edge's carriers at 300 K", "program": "The DFT code and BoltzTraP2 26.3.1", "known_error": "We have no test on bands as narrow as its holes', whose masses depend strongly on the functional, and whose real carriers often hop as small polarons, while in our tests the electrons' masses of 12 semiconductors were 8% off HSE06's."}, "notes": ["A carrier's mass is the harmonic mean over directions.", "The distance to the next band is the least at one k-point, among the states within 0.1 eV of the edge.", "The remaining notes are on the crystal's structure and ground state.", "The gap of a halide in r²SCAN is typically 25 to 35% too narrow, by our tests."], "structure": {"cell": {"a": 7.753, "c": 5.611}, "sites": [["K", "2a", 0, 0, 0], ["K", "4h", 0.1904, 0.6904, 0.5], ["Ge", "2d", 0, 0.5, 0], ["F", "2b", 0, 0, 0.5], ["F", "4g", 0.1638, 0.6638, 0], ["F", "8k", 0.3859, 0.8859, 0.2308]], "relaxed_in": "r²SCAN", "starting_structure": "a guess, made by putting other elements into another crystal's structure, and relaxing or resizing it with learned potentials"}, "values": {"electron_mass_mₑ": 0.67, "electron_masses_by_direction_mₑ": {"in the ab plane": 0.67, "along c": 0.66}, "electron_density_of_states_mass_mₑ": 0.66, "effective_density_of_conduction_states_at_300_K_per_cm3": 1.3e+19, "conduction_bottom_at": "Γ", "distance_to_the_next_conduction_band_eV": 1.21, "hole_mass_mₑ": 9.3, "hole_masses_by_direction_mₑ": {"in the ab plane": 7.6, "along c": 17}, "hole_density_of_states_mass_mₑ": 31, "effective_density_of_valence_states_at_300_K_per_cm3": 4.2e+21, "valence_top_at": "Γ", "distance_to_the_next_valence_band_eV": 0.0}, "ground_state": {"method": "r²SCAN", "program": "dft", "energy_above_hull_meV_per_atom": 9, "magnetic_order": "none"}, "notes_on_the_results": {"notes": ["Two bands meet at the valence top, to within 5 meV."]}, "run_times": {"this_property": ["r²SCAN single point with band energies, 5 runs (22 atoms, 36 k-points): from 12 s (bands at 27 k-points) to 40 s (bands at 320 k-points) on 16 vCPUs (Intel Xeon), summing to 1.9 min.", "r²SCAN single point with band energies (22 atoms, 36 k-points, bands at 1 k-point): 12 s on 4 vCPUs (Intel Xeon).", "BoltzTraP2, band interpolation and Boltzmann transport (22 atoms, 7 bands, 400 irreducible k-points): 4 s on 4 vCPUs (AMD EPYC).", "Together these used 32 vCPU-minutes."]}}